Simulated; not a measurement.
{"formula": "LiAcSi", "space_group": "P6_3/mmc", "property": "Bader charges", "method": {"name": "r²SCAN, with Bader's analysis of the density", "program": "our DFT code", "known_error": "In our tests on over 100 crystals, our DFT code's and VASP's mean charges of an element differed by 0.01 e in the median, and by about 0.3 e at most, in perchlorates, where our DFT code's match a calculation with all the electrons."}, "notes": ["A Bader charge is not an oxidation state: in a salt it's usually smaller, and in an alloy it also counts how the atoms share the space.", "Our own script averages the atoms' charges, and gives any maximum of the density on a bond between two like atoms of a non-metal or metalloid to those atoms.", "Electrons between the atoms, as in an electride, count as an atom's unless the density has a maximum there.", "The values leave out spin–orbit coupling."], "structure": {"cell": {"a": 4.632, "c": 8.314}, "sites": [["Li", "2c", "1/3", "2/3", 0.25], ["Ac", "2a", 0, 0, 0], ["Si", "2d", "1/3", "2/3", 0.75]], "relaxed_in": "r²SCAN", "starting_structure": "a guess, made by putting other elements into another crystal's structure, and relaxing or resizing it with learned potentials"}, "values": {"mean_charges_e": {"Li": 0.84, "Ac": 1.59, "Si": -2.42}, "mean_basin_volumes_Å3": {"Li": 3.8, "Ac": 29.3, "Si": 44.1}}, "ground_state": {"method": "r²SCAN", "program": "our DFT code", "energy_above_hull_meV_per_atom": 0, "magnetic_order": "none"}, "run_times": {"this_property": ["Our DFT code, r²SCAN single point with Bader charges (6 atoms, 726 k-points): 6 s on 4 vCPUs (AMD EPYC)."]}}